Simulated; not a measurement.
{"formula": "Ra3In2UO9", "space_group": "P-3m1", "property": "orbital make-up of the electronic states", "method": {"name": "r²SCAN, with Löwdin's projections of the states", "program": "our DFT code", "known_error": "In our tests on 61 crystals, our DFT code and VASP agreed within 0.05 eV on a centre and 1 point on a share nine times in ten, but another choice of orbitals often changes a share by 10 to 60% of itself, and typically moves a centre by 0.1 eV, or by 0.3 for an early metal's d and 0.7 for a metal's p."}, "notes": ["Our DFT code projects the states on free atoms' orbitals, made orthogonal by Löwdin's method, and our own script averages over energy, so counts and shares are approximate.", "A shell's centre is the mean energy of the middle 80% of its filled states, over all its element's atoms, and its marks are the means around their 10% and 90% points. Its count includes its share of the bonds, so a formally empty shell has one too.", "What a shell has below the lowest energy that is counted, as in the 2s bands of N, O and F, is left out, so its count can be short.", "Energies are from the valence-band top, and states are counted down to −12 eV, or −17 for In 5s. A shell may have gaps between its marks, so its centre is a mean and needn't be a level. Weight in a distant band can pull a mark far out, and the centre too.", "In reality the 5f states of U are much changed by spin–orbit coupling and by correlation, which are left out, so their figures are only a rough guide.", "The shares of the highest filled and the lowest empty state are means over any states that are degenerate with them. Those within 0.3 eV can differ, since a flatter band nearby can outweigh that state.", "The rest of the states lies in shells that aren't named, such as most elements' outer s, or in no orbital, as between the atoms. Most metals' empty p shells aren't projected on, so their neighbours' counts and shares take in part of that weight.", "The empty d shell of Ra is projected on for the shares, and not for the counts.", "The d shells of Ra and U are wide enough to take in part of the neighbours' states, so their weight in the filled states can be too high.", "These states are calculated without spin–orbit coupling, which would split In 5p.", "The remaining notes are on the crystal's structure and ground state.", "Nearly all the compounds of Ra from which the hull is built are copies of like elements' compounds, so a missing competing phase is likelier than usual.", "Where empty 5f levels set the gap, that in r²SCAN can be far narrower than a hybrid functional's, and we haven't tested it against measurement.", "With spin–orbit coupling a gap in r²SCAN is usually too narrow, so it needn't be nearer the real one than the gap without."], "values": {"filled_shells": {"In 5s": {"electrons_per_atom": 0.6, "centre_eV": -5.0, "lower_mark_eV": -7.7, "upper_mark_eV": -2.8}, "In 5p": {"electrons_per_atom": 0.8, "centre_eV": -3.19, "lower_mark_eV": -7.1, "upper_mark_eV": -1.2}, "U 6d": {"electrons_per_atom": 1.9, "centre_eV": -3.55, "lower_mark_eV": -7.3, "upper_mark_eV": -2.7}, "U 5f": {"electrons_per_atom": 2.5, "centre_eV": -2.39, "lower_mark_eV": -3.3, "upper_mark_eV": -1.1}, "O 2p": {"electrons_per_atom": 4.9, "centre_eV": -1.96, "lower_mark_eV": -4.1, "upper_mark_eV": -0.5}}, "shares_within_0.3_eV_of_the_valence_band_top_percent": {"O 2p": 93, "Ra 6d": 2, "U 5f": 1, "the rest": 4}, "shares_within_0.3_eV_of_the_conduction_band_bottom_percent": {"U 5f": 99, "Ra 6d": 1, "the rest": 1}, "shares_of_the_highest_filled_state_percent": {"O 2p": 94, "U 5f": 1, "Ra 6d": 1, "the rest": 5}, "shares_of_the_lowest_empty_state_percent": {"U 5f": 99, "the rest": 1}}, "structure": {"cell": {"a": 6.079, "c": 7.478}, "sites": [["Ra", "1a", 0, 0, 0], ["Ra", "2d", "1/3", "2/3", 0.3096], ["In", "2d", "1/3", "2/3", 0.8408], ["U", "1b", 0, 0, 0.5], ["O", "3e", 0.5, 0, 0], ["O", "6i", 0.1622, 0.8378, 0.6604]], "relaxed_in": "r²SCAN", "starting_structure": "a guess, made by putting other elements into another crystal's structure, with its cell estimated from like compounds, by learned potentials and a fit to DFT's volumes"}, "ground_state": {"method": "r²SCAN", "program": "our DFT code", "energy_above_hull_meV_per_atom": 0, "magnetic_order": "none"}, "run_times": {"this_property": ["Our DFT code, r²SCAN single point with density of states, 2 runs (15 atoms, 100 k-points, 968-point k-mesh for the density of states): 16 to 42 s each on 16 vCPUs.", "Of these, the runs added for the analysis of the shells (methods run: r²SCAN) used 11 vCPU-minutes.", "Of these, the runs added for the analysis of the band edges (methods run: r²SCAN) used 4.3 vCPU-minutes.", "A calculation may also rest on runs that weren't added for it."]}}